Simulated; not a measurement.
{"film": "amorphous InGaZnO₄ of low density (5.53 g/cm³)", "defect": "one H in an oxygen vacancy", "series": "Single H atoms in oxygen vacancies in amorphous InGaZnO₄ of low density (5.53 g/cm³), from site to site", "method": "Plane-wave PAW DFT in our DFT code, at the one k-point (¼, ¼, ¼) and at the film's own fixed lattice. r²SCAN found the structures, with the middle of a smooth cutoff at 330 eV in the searches and then at 540 eV. HSE06, DD-PBE0 and HISS are single points at those structures, at 510 eV. DD-PBE0 has 1/ε∞ = 0.292 of exact exchange, by the film's calculated ε∞, and HISS is a double range-separated hybrid. An even number of electrons was relaxed without spin, and then tested for a lower magnetic state in r²SCAN, but in the hybrids only at saddles with a narrow gap. \"HSE06, relaxed\" is no single point, but has each structure converged again in HSE06. At each charge DFT relaxed starting structures about the site, and for a full shell that stayed there a learned potential proposed more. The lowest form at the site was taken, which needn't be the lowest in the cell. Where hops were searched, it then settled, step by step, into any lower minimum that it reaches with its electrons kept, either over less than 0.2 eV or, if that minimum is no hop away, by a way no higher than its lowest hop. Values are for the settled form unless they say otherwise. Only forms with the H on metal were searched, and a hydroxyl beside trapped electrons may lie lower. Further electrons count as the defect's if a metal within 4.2 Å of the H has a good share of them, so their trap may be a new bond beside it. Some starts at −1 moved metals or an O by 1 to 3 Å to make room for one, and how fast such a form arises is unknown. The learned potential followed up only the first round of those starts, and only where that gave a new or lower form. A hop moves an O or H by over 1.5 Å to another site, or changes what an H is bonded to. It keeps any trapped electrons at every minimum and saddle on its way, and in r²SCAN has a barrier back of at least 0.15 eV. Its barrier is r²SCAN's highest saddle over the start, with no zero-point energy or correction for images. Where it has several, those within 0.1 eV of that one were tested too, and some lower ones, as where its prefactor is large. Its rate adds the waiting time over any of them that lengthens the wait by a quarter or more in some method. An untested one may still be the slowest. A rate is along that one way, and counts no time in any minimum but the start. A hop's end may fall further. A single hop may be undone, so these aren't the activation energies of diffusion. Climbing-image nudged elastic bands (NEBs) ran towards the likeliest neighbouring minima. A saddle was sought at each hump, and any that converged was relaxed down both sides, until saddles, or NEBs with no hump, joined the two ends, or a few rounds had run. The lowest hops found are given, with each sort of end in turn. Rates are from harmonic transition-state theory with quantum modes and no thermal expansion, times Skodje and Truhlar's tunnelling factor for a parabolic barrier. A prefactor is one saddle's rate divided by exp(−barrier/kT), so it includes the zero-point energy, which the barrier leaves out. Every method's rate has r²SCAN's prefactor, in which any other mode within 15 cm⁻¹ of zero counts as 15. The modes are the whole cell's, at the lower cutoff. Structures and charges are r²SCAN's. In, Ga and Zn count as bonded to O within 2.65, 2.35 and 2.5 Å, and to H within 2.45, 2.2 and 2.25. A bond to O is broken or made if it passes that by 0.15 Å on both sides. Coordinates are in Å from the O, the vacant site, the H or the middle of two H.", "film's_making": "The film is modelled by 8 cubic, periodic and stoichiometric cells of 168 atoms, with no surface and no hydrogen of their own. A learned potential cooled each from a melt, at 10 K/ps from 1,900 to 700 K, in a swollen box that it then released, which left it less dense, with wider voids. r²SCAN relaxed the cells to zero pressure, though a cube keeps a shear stress of about 1 GPa, and aged them: it put a vacancy (neutral, and +2) or a proton at each O, or a hydride beside each metal atom, relaxed, undid that and relaxed again, and kept any form that was over 0.04 eV lower with no O–O or metal–metal bond. A wider search can still find lower ones. A sputtered or ALD film isn't made so, and its structure may differ.", "known_errors": "At 34 sites r²SCAN's search was repeated with twice the effort and another seed. Of their 50 lowest barriers, 37 stayed within 0.05 eV. The rest moved by a median of 24%, and three several-fold, mostly as the defect began in another form. At the full cutoff and with opposite finite differences, 12 hops' r²SCAN prefactors moved by 0.08 of a decade (root mean square; 20%), but the harmonic approximation itself wasn't tested. Converged again in cells eight times as large, in r²SCAN at the lower cutoff, 61 barriers moved by 0.10 eV (root mean square; 12% of their mean), and most where the defect rearranges the film widely. Nine more had saddles whose filled level lay over r²SCAN's conduction edge or within 0.3 eV of it, and at least four of those ionised. Even with their electrons kept at the defect, the nine fell by 25% on average (17% in HSE06 at those structures), and two by over 75%. At the same structures, 31 r²SCAN barriers differed in VASP by 0.05 eV (root mean square; 6%). Against the RPA at the same structures, 36 barriers of defects with H were on average 12% lower in r²SCAN, and 7 to 8% in HSE06 and DD-PBE0, while HISS's scattered by 12%. For 24 of bare vacancies, the root mean square difference was 5% in HSE06 and DD-PBE0, 10% in r²SCAN and 14% in HISS.", "lab_check": "We found no measured barrier or rate that is known to be this defect's, so these values are unchecked. Models of films' anneals and transistors' drift that were built on like calculations have missed their tests against measurements.", "cell": {"atoms": "In24 Ga24 Zn24 O96", "side_Å": 13.13, "film's_density_g/cm³": 5.53}, "site": "cell 3, site 84 (In3Ga), an O that was chosen at random, apart from its cell's others", "charges": [{"charge": "+1", "start": {"vacant_O_site_in_the_perfect_film": {"its_metals_(and_how_many_O_each_has)": "Ga at 1.81 Å (4 O), In at 2.21 Å (6 O), In at 2.31 Å (6 O), In at 2.38 Å (5 O)", "Bader_charge_e": -1.31, "electron's_potential_energy_over_the_mean_at_O_eV": -0.25}, "hydrogen_is": "H on metal", "hydrogen": [{"nearest_O_Å": 2.683, "its_metals": "Ga at 1.55 Å (3 O)", "Bader_charge_e": -0.42}]}, "search": "62 relaxations at neighbouring places, 58 NEBs and 63 saddles", "ionising": "It can give electrons to the conduction band, as it becomes a hydroxyl. In r²SCAN the lowest such way found has its top 2.45 eV over the start. That is only an upper bound, and has no rate, since the band lies well over its true edge at this k-point.", "hops": [{"hop": "from H on metal to a hydroxyl", "saddles_on_the_way": 3, "H_moves_Å": [2.0], "film's_change": {"furthest_move": "Zn by 1.16 Å", "move_over_0.5_Å": "2 Zn, 2 In and 1 O", "bonds_broken": "2 In–O, 1 Ga–O and 4 Zn–O", "bonds_made": "1 In–O and 4 Zn–O"}, "saddle": {"its_unstable_mode_moves_most": "H", "hydrogen": [{"nearest_O_Å": 1.421, "next_O_Å": 2.57, "between_those_O_Å": 3.01, "nearest_O's_metals": "Ga at 1.95 Å (4 O), Zn at 2.07 Å (4 O), In at 2.23 Å (5 O)", "its_metals": "Ga at 1.73 Å (3 O)", "Bader_charge_e": 0.04}], "atoms_within_3.5_Å_of_the_moving_H_xyz": "H 0.00 0.00 0.00; O 0.56 -0.85 -0.99; Ga -1.26 1.14 0.35; Ga -0.55 -0.16 -2.43; O -1.72 1.01 -1.62; In 2.51 -0.56 0.06; O 1.71 -0.96 1.97; Zn -0.34 -2.70 -1.21; In 1.13 0.83 2.75; O -2.91 0.79 1.13; O 2.88 1.18 -0.92; O -1.57 -1.71 -2.44; O -1.65 2.96 0.03; O -0.85 0.63 3.24; O -0.17 -3.35 0.71", "imaginary_wavenumber_cm⁻¹": 1134}, "end": {"hydrogen_is": "a hydroxyl", "hydrogen": [{"nearest_O_Å": 0.967, "next_O_Å": 2.8, "between_those_O_Å": 3.49, "nearest_O's_metals": "Ga at 1.94 Å (4 O), Zn at 2.09 Å (4 O)", "Bader_charge_e": 0.53}], "trapped_electrons": {"in_a_bond_whose_level_is_mixed_with_r²SCAN's_highest_valence_state,_or_lies_under_it": "In with 4 O (and gains 0.49 e), Ga with 3 O (and gains 0.71 e)", "closest_of_those_metals": "In–Ga at 2.64 Å, against 3.46 in the perfect film"}}, "end_over_the_start_eV": {"r²SCAN": -0.18, "HSE06": -0.22, "DD-PBE0": -0.2, "HISS": -0.12, "HSE06, relaxed": -0.21}, "barrier_eV": {"r²SCAN": 0.96, "HSE06": 1.09, "DD-PBE0": 1.15, "HISS": 1.29, "HSE06, relaxed": 1.1}, "barrier's_range_across_methods": {"eV": 0.33, "percent_of_their_mean": 29}, "repeats": [{"method": "Exact exchange with RPA correlation in our DFT code, on r²SCAN's orbitals, with a screening cutoff of 200 eV and at the same k-point and structures. The program warns of so coarse a mesh, but in one InGaZnO₄ cell a 2×2×2 one moved a level and two barriers by under 0.01 eV (about 1% of a barrier).", "barrier_eV": 1.26}], "zero-point_change_eV": -0.09, "rates": {"100 °C": {"prefactor_THz": 280.0, "log10_of_the_rate_per_second": {"r²SCAN": 1.5, "HSE06": -0.3, "DD-PBE0": -1.1, "HISS": -2.9, "HSE06, relaxed": -0.5}, "range_in_decades": 4.4, "H's_rate_over_D's": 3.3}, "250 °C": {"prefactor_THz": 100.0, "log10_of_the_rate_per_second": {"r²SCAN": 4.8, "HSE06": 3.5, "DD-PBE0": 2.9, "HISS": 1.6, "HSE06, relaxed": 3.4}, "range_in_decades": 3.1, "H's_rate_over_D's": 2.1}, "400 °C": {"prefactor_THz": 69.0, "log10_of_the_rate_per_second": {"r²SCAN": 6.7, "HSE06": 5.7, "DD-PBE0": 5.2, "HISS": 4.2, "HSE06, relaxed": 5.6}, "range_in_decades": 2.4, "H's_rate_over_D's": 1.8}}}, {"hop": "from H on metal to a hydroxyl", "saddles_on_the_way": 2, "H_moves_Å": [2.79], "film's_change": {"furthest_move": "In by 0.94 Å", "move_over_0.5_Å": "1 In and 1 O", "bonds_broken": "1 In–O and 3 Zn–O", "bonds_made": "1 Zn–O"}, "saddle": {"its_unstable_mode_moves_most": "H", "hydrogen": [{"nearest_O_Å": 1.367, "next_O_Å": 2.51, "between_those_O_Å": 3.15, "nearest_O's_metals": "In at 2.08 Å (5 O), In at 2.16 Å (6 O), In at 2.23 Å (6 O)", "its_metals": "Ga at 1.70 Å (3 O), In at 2.39 Å (5 O)", "Bader_charge_e": 0.05}], "atoms_within_3.5_Å_of_the_moving_H_xyz": "H 0.00 0.00 0.00; O -0.04 0.01 1.37; Ga -0.71 0.51 -1.45; In 2.02 0.28 1.25; O -2.41 0.13 -0.71; O 2.53 -1.42 0.28; O -1.17 2.32 -1.75; In -0.54 1.88 2.49; In -0.38 -1.45 2.91; O -1.86 -2.32 1.50; Zn -3.06 -1.27 0.40; Zn -0.46 -3.31 0.48; In 2.61 -1.24 -1.80; O -0.15 3.33 0.88; O 2.92 1.87 0.03", "imaginary_wavenumber_cm⁻¹": 1166}, "end": {"hydrogen_is": "a hydroxyl", "hydrogen": [{"nearest_O_Å": 0.987, "next_O_Å": 1.71, "between_those_O_Å": 2.67, "nearest_O's_metals": "In at 2.14 Å (6 O), In at 2.20 Å (4 O), In at 2.23 Å (6 O)", "Bader_charge_e": 0.62}], "trapped_electrons": {"in_a_bond_whose_level_is_mixed_with_r²SCAN's_highest_valence_state,_or_lies_under_it": "In with 4 O (and gains 0.49 e), Ga with 3 O (and gains 0.72 e)", "closest_of_those_metals": "In–Ga at 2.66 Å, against 3.46 in the perfect film"}}, "end_over_the_start_eV": {"r²SCAN": -0.05, "HSE06": -0.15, "DD-PBE0": -0.14, "HISS": -0.1, "HSE06, relaxed": -0.15}, "barrier_eV": {"r²SCAN": 0.99, "HSE06": 1.02, "DD-PBE0": 1.04, "HISS": 1.08, "HSE06, relaxed": 1.03}, "barrier's_range_across_methods": {"eV": 0.09, "percent_of_their_mean": 9}, "zero-point_change_eV": -0.03, "rates": {"100 °C": {"prefactor_THz": 31.0, "log10_of_the_rate_per_second": {"r²SCAN": 0.2, "HSE06": -0.2, "DD-PBE0": -0.5, "HISS": -1.1, "HSE06, relaxed": -0.5}, "range_in_decades": 1.2, "H's_rate_over_D's": 3.4}, "250 °C": {"prefactor_THz": 14.0, "log10_of_the_rate_per_second": {"r²SCAN": 3.7, "HSE06": 3.4, "DD-PBE0": 3.2, "HISS": 2.8, "HSE06, relaxed": 3.2}, "range_in_decades": 0.9, "H's_rate_over_D's": 2.2}, "400 °C": {"prefactor_THz": 10.0, "log10_of_the_rate_per_second": {"r²SCAN": 5.6, "HSE06": 5.4, "DD-PBE0": 5.3, "HISS": 4.9, "HSE06, relaxed": 5.3}, "range_in_decades": 0.7, "H's_rate_over_D's": 1.8}}}, {"hop": "from H on metal to a hydroxyl", "saddles_on_the_way": 3, "H_moves_Å": [3.14], "film's_change": {"furthest_move": "Zn by 1.52 Å", "move_over_0.5_Å": "4 Zn, 7 O, 2 In and 1 Ga", "bonds_broken": "2 In–O, 1 Ga–O and 8 Zn–O", "bonds_made": "1 In–O, 1 Ga–O and 6 Zn–O"}, "saddle": {"its_unstable_mode_moves_most": "H", "hydrogen": [{"nearest_O_Å": 1.351, "next_O_Å": 2.6, "between_those_O_Å": 2.89, "nearest_O's_metals": "In at 2.04 Å (5 O), In at 2.07 Å (4 O)", "its_metals": "Ga at 1.75 Å (3 O), In at 2.38 Å (5 O)", "Bader_charge_e": 0.08}], "atoms_within_3.5_Å_of_the_moving_H_xyz": "H 0.00 0.00 0.00; O 0.95 -0.76 0.58; Ga -1.29 1.00 -0.62; In 1.10 0.71 1.99; In 2.07 -0.79 -1.16; O -0.92 0.52 2.38; O 0.55 -1.36 -2.43; O -2.95 0.85 0.26; O -1.75 0.66 -2.53; Zn -1.10 -2.67 1.50; O 2.14 2.36 0.86; O -1.61 2.81 -1.12; O 2.81 1.03 -1.71; O -0.27 -3.45 -0.22", "imaginary_wavenumber_cm⁻¹": 1120}, "end": {"hydrogen_is": "a hydroxyl", "hydrogen": [{"nearest_O_Å": 0.97, "next_O_Å": 2.63, "between_those_O_Å": 2.99, "nearest_O's_metals": "In at 2.11 Å (4 O), In at 2.24 Å (4 O), In at 2.32 Å (5 O)", "Bader_charge_e": 0.59}], "trapped_electrons": {"of_the_highest_filled_level": "Ga with 3 O has 17% (and gains 0.66 e), In with 4 O has 13% (and gains 0.51 e)", "closest_of_those_metals": "Ga–In at 2.59 Å, against 3.46 in the perfect film"}}, "end_over_the_start_eV": {"r²SCAN": 0.06, "HSE06": 0.11, "DD-PBE0": 0.15, "HISS": 0.27, "HSE06, relaxed": 0.13}, "barrier_eV": {"r²SCAN": 1.16, "HSE06": 1.47, "DD-PBE0": 1.61, "HISS": 1.95, "HSE06, relaxed": 1.46}, "barrier's_range_across_methods": {"eV": 0.79, "percent_of_their_mean": 52}, "zero-point_change_eV": -0.16, "rates": {"100 °C": {"prefactor_THz": 15000.0, "log10_of_the_rate_per_second": {"r²SCAN": 0.6, "HSE06": -3.6, "DD-PBE0": -5.5, "HISS": -10.1, "HSE06, relaxed": -3.6}, "range_in_decades": 10.7, "H's_rate_over_D's": 3.3}, "250 °C": {"prefactor_THz": 3800.0, "log10_of_the_rate_per_second": {"r²SCAN": 4.4, "HSE06": 1.4, "DD-PBE0": 0.1, "HISS": -3.2, "HSE06, relaxed": 1.5}, "range_in_decades": 7.6, "H's_rate_over_D's": 2.1}, "400 °C": {"prefactor_THz": 2100.0, "log10_of_the_rate_per_second": {"r²SCAN": 6.7, "HSE06": 4.3, "DD-PBE0": 3.3, "HISS": 0.8, "HSE06, relaxed": 4.4}, "range_in_decades": 5.9, "H's_rate_over_D's": 1.8}}, "notes": ["Its prefactor is unusually large, as the modes are much softer at the saddle. The harmonic rate may be too high, or another of its saddles may limit it."]}]}], "note_on_the_runs": "A run of rough relaxations has up to four, with the time of all and the steps of the longest.", "run_times": ["rough r²SCAN relaxations of a search, in our DFT code, 23 runs (168 atoms): 286 to 702 s each on 8 vCPUs (AMD EPYC).", "rough r²SCAN bands, with their saddles and descents, in our DFT code, 58 runs (168 atoms): 121 to 3,222 s each on 8 vCPUs (AMD EPYC, Intel Xeon).", "r²SCAN saddle search and single point, in our DFT code, 4 runs (168 atoms): 285 to 524 s each on 8 vCPUs (AMD EPYC, Intel Xeon).", "single points in HSE06, DD-PBE0, HISS, with the search for lower states, in our DFT code, 6 runs (168 atoms): 39 to 47 s each on one H200.", "HSE06 saddle search and single point, in our DFT code, 3 runs (168 atoms): 37 to 42 s each on one H200.", "r²SCAN relaxation and single point, in our DFT code, 3 runs (168 atoms): 193 to 259 s each on 8 vCPUs (AMD EPYC).", "HSE06 relaxation and single point, in our DFT code, 3 runs (168 atoms): 25 to 30 s each on one H200.", "the whole cell's rough r²SCAN force constants, by finite differences, in our DFT code, 4 runs (168 atoms): 167 to 221 s each on one H200.", "single point with r²SCAN, then the RPA, in our DFT code, 2 runs (168 atoms): 95 to 109 s each on one H200."]}